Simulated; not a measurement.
{"series": "Single impacts of Ar at 50 eV on α-cristobalite SiO₂(101) with 4.9 single silanols per nm², after adding 2.5 HCl per nm², along the normal", "what_changes": "the aim", "about": "These values are gathered from the members' own records, and the series may have further members that aren't given here. A pair of members is compared in the methods that have both. The methods disagree on it if two put it in opposite orders, each by more than any stated margin, and it's otherwise too close to tell if one is within that margin. Signs are counted likewise. A percentage is null where the mean size is within the margin. Agreement between methods doesn't show that they're right.", "quantities": [{"quantity": "the share of its energy that the projectile takes away, in %", "methods_and_checks": ["Each value is from one trajectory of a neutral atom into a slab at rest, by Born–Oppenheimer dynamics in VASP in the functional that is named. It hasn't been checked against measurements. The periodic cells are small, which can change what leaves and the damage. Such cells were tested against much larger ones with Ar, on a learned potential. Where either cell lost an atom off its top, both lost as many in about 70%. The counts of broken bonds differed by 28% of their mean. Bonds are judged by distance."], "members": [{"member": "a point 0.1 Å from the highest Si atom", "note": "In r²SCAN: The Ar is reflected, and keeps 2.32 eV (4.6% of its energy). Nothing else leaves within 327 fs. The impact reaches the slab's back, so the slab wasn't relaxed. Its own record lists a doubt.", "r²SCAN": 4.6}, {"member": "point 1 of an evenly scattered sequence", "note": "In r²SCAN: The Ar is still trapped at the end, and once relaxed lies 3.7 Å beneath the host's top, 2.46 Å from the nearest O. Nothing leaves within 467 fs. Once relaxed, atoms of the slab that have moved by over 1 Å: 2 Si, 2 Cl, 15 O and 11 H (the deepest began 4.0 Å beneath the host's top), of which 4 took a like atom's place. The furthest move is 7.47 Å. Bonds between its remaining atoms that are broken: 3 Si–O and 1 O–H. New ones: 4 Si–O and 1 Cl–H (1.36 to 1.93 Å). Its own record lists a doubt.", "r²SCAN": 0.0}]}, {"quantity": "the projectile's greatest depth beneath the host's highest atom, in Å", "methods_and_checks": ["Each value is from one trajectory of a neutral atom into a slab at rest, by Born–Oppenheimer dynamics in VASP in the functional that is named. It hasn't been checked against measurements."], "members": [{"member": "a point 0.1 Å from the highest Si atom", "note": "Its own record lists a doubt.", "r²SCAN": 0.61}, {"member": "point 1 of an evenly scattered sequence", "note": "Its own record lists a doubt.", "r²SCAN": 4.48}]}, {"quantity": "the greatest kinetic energy of any of the slab's atoms, in eV", "methods_and_checks": ["Each value is from one trajectory of a neutral atom into a slab at rest, by Born–Oppenheimer dynamics in VASP in the functional that is named. It hasn't been checked against measurements."], "members": [{"member": "a point 0.1 Å from the highest Si atom", "note": "Its own record lists a doubt.", "r²SCAN": 17.99}, {"member": "point 1 of an evenly scattered sequence", "note": "Its own record lists a doubt.", "r²SCAN": 6.22}]}, {"quantity": "the potential energy at the step with the greatest force on the projectile, in eV", "methods_and_checks": ["Single points in VASP on structures from one r²SCAN trajectory for each member, counted from the slab at rest and the projectile far away. All the methods share those structures, and what an impact leaves is partly chance, so their agreement doesn't make a jump between members a trend. No such energy has been checked against a measurement."], "members": [{"member": "a point 0.1 Å from the highest Si atom", "note": "Its own record lists a doubt.", "r²SCAN": 12.18, "r²SCAN+rVV10": 12.04, "PBEsol": 11.5, "RPBE": 12.47}, {"member": "point 1 of an evenly scattered sequence", "note": "Its own record lists a doubt.", "r²SCAN": 22.18, "r²SCAN+rVV10": 21.98, "PBEsol": 21.16, "RPBE": 22.87}], "agreement": {"margin": 0.2, "all methods": {"on_each_member's_sign": {"agree": 2, "disagree": 0}, "on_each_pair's_order": {"agree": 1, "disagree": 0}}, "r²SCAN+rVV10 against r²SCAN": {"on_each_member's_sign": {"agree": 2, "disagree": 0}, "on_each_pair's_order": {"agree": 1, "disagree": 0}, "mean_difference": -0.17, "mean_absolute_difference_as_percent_of_the_mean_size": 1.0, "mean_absolute_difference_in_changes_between_members_as_percent_of_their_mean_size": 0.6}, "PBEsol against r²SCAN": {"on_each_member's_sign": {"agree": 2, "disagree": 0}, "on_each_pair's_order": {"agree": 1, "disagree": 0}, "mean_difference": -0.85, "mean_absolute_difference_as_percent_of_the_mean_size": 4.9, "mean_absolute_difference_in_changes_between_members_as_percent_of_their_mean_size": 3.4}, "RPBE against r²SCAN": {"on_each_member's_sign": {"agree": 2, "disagree": 0}, "on_each_pair's_order": {"agree": 1, "disagree": 0}, "mean_difference": 0.49, "mean_absolute_difference_as_percent_of_the_mean_size": 2.9, "mean_absolute_difference_in_changes_between_members_as_percent_of_their_mean_size": 4.0}}}]}